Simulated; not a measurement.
{"material": "amorphous Al₅₉Si₄₁ oxynitride with 39% N", "family": "silicate, aluminate and oxynitride glasses", "design": {"Al": 59, "Mg": 0, "Sr": 0, "La": 0, "Y": 0, "Sc": 0, "Ta": 0, "Ti": 0, "nitrogen": 39}, "nominal_atomic_percent": {"Al": 24.31, "Si": 16.89, "O": 35.86, "N": 22.93}, "method": "One small cell of this glass, which a learned potential quenched from the melt. r²SCAN in the DFT code relaxed the atoms without spin, in a cell whose volume the potential had set, and HSE06 was run on the result. A gap lies between a cell's highest filled and lowest empty levels at Γ, so tail and defect states count. The formation energy is from the elements' crystals and O₂ and N₂ molecules, with no correction. The quench is many orders of magnitude faster than any real melt's, and the glass has no hydrogen or pores, so a deposited film may be denser or lighter. This composition may crystallise, unmix or lose nitrogen when it is really melted.", "check_against_measurements": "None of these values has been checked against measurements.", "atoms_in_the_cell": {"Al": 20, "N": 18, "O": 29, "Si": 13}, "shows_crystalline_order": false, "formation_energy_ev_per_atom": -2.265, "r2scan_gap_ev": 3.328, "hse06_gap_ev": 4.23, "relaxation": {"converged": true, "steps": 6, "energy_change_ev": -0.085, "largest_force_left_ev_per_angstrom": 0.012}, "structure_from_the_learned_potential": {"cubic_cell_side_angstrom": 9.775, "positions_angstrom": {"Al": [[0.41, 3.039, 8.978], [0.777, 7.764, 1.818], [4.321, 4.756, 8.123], [1.021, 0.392, 3.705], [8.973, 0.84, 0.815], [2.37, 4.999, 1.012], [4.536, 6.896, 5.855], [6.521, 9.39, 6.44], [3.622, 9.397, 1.496], [0.991, 2.595, 5.516], [5.617, 6.236, 0.242], [0.247, 5.74, 9.521], [8.282, 7.731, 0.206], [7.46, 4.555, 7.87], [2.263, 8.84, 6.39], [0.271, 3.119, 2.265], [8.947, 7.251, 6.904], [7.226, 2.385, 5.593], [2.916, 2.056, 7.343], [8.063, 5.363, 2.347]], "N": [[4.237, 7.86, 2.565], [6.01, 6.679, 4.733], [7.637, 1.04, 2.086], [3.229, 7.954, 5.137], [1.748, 6.806, 0.565], [1.324, 4.533, 5.135], [4.008, 4.136, 1.169], [6.151, 2.519, 0.255], [3.933, 5.239, 6.459], [8.654, 5.813, 4.035], [6.701, 0.684, 4.93], [3.841, 8.764, 9.554], [2.018, 9.142, 2.554], [9.083, 9.475, 3.958], [5.98, 0.519, 7.983], [1.162, 0.323, 5.644], [8.301, 3.645, 1.949], [6.049, 5.759, 2.118]], "O": [[1.198, 2.423, 7.518], [6.862, 8.411, 2.862], [3.836, 1.337, 1.123], [3.376, 0.346, 7.291], [1.182, 4.552, 2.157], [9.184, 7.064, 8.597], [1.396, 6.857, 3.387], [8.328, 8.943, 6.607], [6.015, 5.046, 8.701], [0.451, 7.048, 5.803], [8.957, 1.91, 5.784], [5.205, 8.186, 7.027], [5.785, 3.052, 2.814], [3.919, 2.968, 8.56], [6.62, 7.602, 9.759], [7.0, 2.872, 7.385], [1.532, 4.437, 9.305], [2.991, 2.75, 5.712], [9.403, 8.913, 0.911], [0.513, 2.069, 0.767], [8.997, 6.427, 1.242], [6.898, 4.017, 5.108], [7.775, 5.88, 6.655], [0.893, 2.154, 3.638], [8.406, 1.374, 9.001], [3.955, 6.184, 9.177], [8.932, 4.36, 8.782], [3.887, 4.644, 3.852], [2.129, 7.777, 7.782]], "Si": [[2.823, 7.44, 9.182], [4.905, 4.41, 2.598], [7.013, 2.583, 1.803], [4.601, 9.345, 8.163], [4.439, 2.646, 0.428], [6.858, 1.767, 8.665], [2.826, 7.895, 3.541], [3.045, 4.391, 5.276], [5.74, 7.249, 3.121], [7.298, 5.583, 5.045], [0.522, 5.943, 4.589], [7.493, 0.045, 3.464], [9.231, 0.22, 5.57]]}}, "structure_relaxed_by_dft": {"cubic_cell_side_angstrom": 9.775, "positions_angstrom": {"Al": [[0.391, 3.016, 8.98], [0.797, 7.781, 1.815], [4.329, 4.758, 8.113], [1.026, 0.38, 3.718], [8.968, 0.844, 0.812], [2.344, 4.978, 1.036], [4.523, 6.908, 5.862], [6.503, 9.4, 6.42], [3.635, 9.401, 1.484], [0.994, 2.606, 5.493], [5.624, 6.222, 0.258], [0.247, 5.732, 9.506], [8.274, 7.717, 0.218], [7.454, 4.553, 7.862], [2.249, 8.829, 6.386], [0.285, 3.109, 2.278], [8.94, 7.266, 6.905], [7.212, 2.388, 5.56], [2.907, 2.046, 7.338], [8.081, 5.348, 2.355]], "N": [[4.247, 7.862, 2.573], [5.996, 6.7, 4.737], [7.625, 1.037, 2.072], [3.219, 7.954, 5.14], [1.746, 6.791, 0.559], [1.34, 4.54, 5.129], [3.999, 4.148, 1.184], [6.151, 2.526, 0.256], [3.945, 5.243, 6.453], [8.651, 5.805, 4.048], [6.707, 0.68, 4.919], [3.855, 8.741, 9.559], [2.03, 9.146, 2.549], [9.084, 9.479, 3.961], [5.996, 0.512, 7.996], [1.159, 0.337, 5.652], [8.308, 3.628, 1.964], [6.062, 5.757, 2.139]], "O": [[1.2, 2.427, 7.521], [6.87, 8.4, 2.845], [3.833, 1.342, 1.092], [3.385, 0.339, 7.303], [1.179, 4.547, 2.193], [9.192, 7.073, 8.597], [1.382, 6.887, 3.394], [8.315, 8.954, 6.604], [6.019, 5.032, 8.717], [0.442, 7.048, 5.81], [8.95, 1.924, 5.753], [5.209, 8.191, 7.028], [5.774, 3.039, 2.811], [3.91, 2.981, 8.558], [6.619, 7.587, 9.746], [6.986, 2.871, 7.37], [1.501, 4.42, 9.332], [2.999, 2.75, 5.712], [9.401, 8.91, 0.897], [0.513, 2.058, 0.781], [8.996, 6.417, 1.236], [6.895, 4.03, 5.104], [7.761, 5.894, 6.657], [0.897, 2.138, 3.644], [8.407, 1.418, 9.004], [3.969, 6.178, 9.173], [8.932, 4.362, 8.763], [3.896, 4.658, 3.855], [2.165, 7.742, 7.77]], "Si": [[2.833, 7.428, 9.188], [4.909, 4.402, 2.611], [7.01, 2.586, 1.807], [4.611, 9.336, 8.172], [4.437, 2.667, 0.425], [6.849, 1.783, 8.664], [2.834, 7.912, 3.544], [3.055, 4.386, 5.285], [5.753, 7.251, 3.117], [7.286, 5.599, 5.047], [0.52, 5.95, 4.586], [7.496, 0.037, 3.446], [9.224, 0.236, 5.565]]}}, "run_times": ["a learned potential's quench at 7 K/ps in LAMMPS, 4 melts to a run, 4 runs (398 atoms): 4,699 to 4,838 s each on 4 vCPUs (AMD EPYC).", "a learned potential's quench of 6 small cells in LAMMPS (80 atoms): 304 s on 4 vCPUs (AMD EPYC).", "r²SCAN relaxation, 6 runs (78 to 80 atoms): 16 to 49 s each on 16 vCPUs (AMD EPYC, Intel Xeon).", "r²SCAN single point, 6 runs (78 to 80 atoms): 6 to 10 s each on 16 vCPUs (AMD EPYC, Intel Xeon).", "HSE06 single point, 6 runs (78 to 80 atoms): 19 to 32 s each on 16 vCPUs (AMD EPYC, Intel Xeon)."]}